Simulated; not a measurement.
{"material": "amorphous Si₈₀Ta₂₀ oxynitride with 10% N", "family": "silicate, aluminate and oxynitride glasses", "design": {"Al": 0, "Mg": 0, "Sr": 0, "La": 0, "Y": 0, "Sc": 0, "Ta": 20, "Ti": 0, "nitrogen": 10}, "nominal_atomic_percent": {"Si": 26.67, "Ta": 6.67, "O": 60.0, "N": 6.67}, "method": "One small cell of this glass, which a learned potential quenched from the melt. r²SCAN in the DFT code relaxed the atoms without spin, in a cell whose volume the potential had set, and HSE06 was run on the result. A gap lies between a cell's highest filled and lowest empty levels at Γ, so tail and defect states count. The formation energy is from the elements' crystals and O₂ and N₂ molecules, with no correction. The quench is many orders of magnitude faster than any real melt's, and the glass has no hydrogen or pores, so a deposited film may be denser or lighter. This composition may crystallise, unmix or lose nitrogen when it is really melted.", "check_against_measurements": "None of these values has been checked against measurements.", "atoms_in_the_cell": {"N": 5, "O": 47, "Si": 21, "Ta": 5}, "shows_crystalline_order": false, "formation_energy_ev_per_atom": -2.701, "r2scan_gap_ev": 2.332, "hse06_gap_ev": 3.271, "relaxation": {"converged": true, "steps": 10, "energy_change_ev": -0.184, "largest_force_left_ev_per_angstrom": 0.046}, "structure_from_the_learned_potential": {"cubic_cell_side_angstrom": 10.56, "positions_angstrom": {"N": [[0.927, 6.184, 1.538], [1.306, 2.722, 4.944], [0.42, 3.513, 2.776], [8.416, 2.759, 6.067], [4.482, 4.946, 8.722]], "O": [[1.429, 8.102, 9.794], [7.081, 8.588, 7.079], [7.707, 10.53, 8.708], [10.418, 5.178, 5.073], [4.794, 4.843, 3.488], [6.813, 5.845, 9.882], [3.738, 1.706, 5.926], [5.954, 0.954, 0.022], [4.013, 2.624, 10.129], [2.155, 4.554, 10.208], [7.035, 3.777, 8.279], [8.999, 7.354, 0.873], [8.273, 8.787, 3.059], [0.401, 2.538, 0.151], [6.874, 4.328, 1.836], [3.292, 9.822, 8.59], [7.754, 0.169, 5.842], [3.536, 0.541, 1.137], [1.128, 6.033, 7.174], [0.136, 0.412, 9.152], [9.441, 4.74, 7.61], [2.221, 5.205, 3.984], [1.4, 0.862, 2.765], [3.714, 7.338, 3.886], [9.269, 2.509, 8.673], [3.937, 5.637, 5.852], [5.636, 0.264, 7.373], [10.098, 0.469, 6.482], [2.091, 8.991, 1.782], [6.595, 6.109, 7.257], [3.488, 10.065, 3.56], [2.425, 3.67, 7.224], [3.996, 9.177, 5.821], [7.46, 9.496, 0.596], [1.117, 9.165, 7.463], [10.107, 9.473, 1.314], [5.775, 8.885, 3.792], [9.16, 7.011, 6.596], [6.811, 6.876, 2.252], [1.884, 1.079, 7.249], [7.229, 7.044, 4.884], [9.666, 1.29, 4.094], [9.309, 4.758, 0.585], [4.992, 2.534, 2.019], [3.167, 7.334, 8.035], [8.65, 1.21, 0.221], [4.456, 4.856, 0.905]], "Si": [[2.285, 2.397, 6.264], [2.243, 8.553, 8.494], [3.694, 5.76, 4.241], [10.188, 5.736, 6.604], [0.928, 4.285, 4.229], [0.504, 1.945, 3.573], [8.641, 8.853, 1.479], [9.916, 1.687, 9.863], [7.135, 10.182, 7.222], [4.642, 1.631, 0.695], [7.404, 0.305, 10.272], [5.282, 4.138, 2.112], [8.493, 3.397, 7.566], [2.597, 10.445, 2.28], [7.007, 7.875, 3.526], [7.538, 7.167, 6.475], [4.239, 8.825, 4.228], [3.745, 4.241, 10.125], [0.559, 0.13, 7.631], [6.198, 5.147, 8.5], [8.953, 1.29, 5.604]], "Ta": [[7.741, 5.774, 0.918], [3.008, 5.521, 7.445], [0.588, 4.356, 0.958], [3.874, 0.076, 6.96], [0.761, 7.955, 0.965]]}}, "structure_relaxed_by_dft": {"cubic_cell_side_angstrom": 10.56, "positions_angstrom": {"N": [[0.896, 6.216, 1.56], [1.306, 2.651, 4.895], [0.462, 3.522, 2.753], [8.406, 2.778, 6.017], [4.48, 4.942, 8.751]], "O": [[1.301, 8.071, 9.724], [7.11, 8.575, 7.122], [7.703, 10.527, 8.733], [10.43, 5.109, 5.09], [4.844, 4.857, 3.545], [6.818, 5.837, 9.882], [3.758, 1.619, 5.859], [5.995, 0.981, 0.064], [4.038, 2.637, 10.199], [2.182, 4.568, 10.225], [6.997, 3.75, 8.258], [9.022, 7.381, 0.92], [8.239, 8.794, 3.122], [0.351, 2.633, 0.105], [6.902, 4.354, 1.866], [3.263, 9.801, 8.6], [7.816, 0.138, 5.868], [3.606, 0.542, 1.194], [1.104, 5.974, 7.195], [0.164, 0.448, 9.143], [9.375, 4.75, 7.615], [2.271, 5.136, 4.049], [1.377, 0.863, 2.667], [3.692, 7.313, 3.904], [9.229, 2.468, 8.612], [3.974, 5.693, 5.91], [5.656, 0.258, 7.359], [10.155, 0.592, 6.468], [2.124, 8.993, 1.653], [6.61, 6.102, 7.265], [3.347, 10.017, 3.6], [2.473, 3.663, 7.077], [4.016, 9.154, 5.829], [7.493, 9.516, 0.64], [1.102, 9.202, 7.419], [10.127, 9.481, 1.445], [5.71, 8.917, 3.717], [9.154, 6.982, 6.509], [6.787, 6.913, 2.233], [1.952, 1.072, 7.245], [7.112, 7.079, 4.897], [9.652, 1.271, 4.043], [9.299, 4.799, 0.579], [5.036, 2.548, 2.076], [3.098, 7.332, 8.007], [8.689, 1.203, 0.221], [4.475, 4.853, 0.964]], "Si": [[2.317, 2.342, 6.192], [2.186, 8.561, 8.466], [3.723, 5.744, 4.292], [10.172, 5.695, 6.601], [0.947, 4.244, 4.253], [0.489, 1.919, 3.521], [8.649, 8.875, 1.559], [9.908, 1.718, 9.827], [7.17, 10.174, 7.24], [4.691, 1.65, 0.75], [7.431, 0.311, 10.305], [5.321, 4.148, 2.162], [8.459, 3.389, 7.522], [2.58, 10.433, 2.243], [6.953, 7.893, 3.519], [7.535, 7.163, 6.464], [4.193, 8.813, 4.219], [3.768, 4.251, 10.178], [0.579, 0.177, 7.61], [6.201, 5.129, 8.495], [8.958, 1.321, 5.573]], "Ta": [[7.739, 5.786, 0.925], [2.993, 5.493, 7.467], [0.586, 4.4, 0.968], [3.896, 0.051, 6.969], [0.717, 7.97, 0.937]]}}, "run_times": ["a learned potential's quench at 7 K/ps in LAMMPS, 4 melts to a run, 4 runs (399 to 402 atoms): 3,984 to 4,121 s each on 4 vCPUs (AMD EPYC).", "a learned potential's quench of 6 small cells in LAMMPS (78 atoms): 296 s on 4 vCPUs (AMD EPYC).", "r²SCAN relaxation, 6 runs (78 to 81 atoms): 50 to 89 s each on 16 vCPUs (AMD EPYC).", "r²SCAN single point, 6 runs (78 to 81 atoms): 8 to 10 s each on 16 vCPUs (AMD EPYC, Intel Xeon).", "HSE06 single point, 6 runs (78 to 81 atoms): 13 to 26 s each on 16 vCPUs (AMD EPYC, Intel Xeon)."]}